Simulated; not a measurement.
{"material": "P-1 In₄Sn₃O₁₂(001) on Pnma BaBr₂(001)", "family": "junctions of semiconductors and insulators", "design": {"substrate": "BaBr2", "film": "In4Sn3O12", "fit": 1}, "method": "One abrupt interface between two stoichiometric slabs in vacuum, at 0 K, with the film strained to the substrate. Indices are on the axes of each space group's standard setting. Each crystal was relaxed beforehand in r²SCAN+rVV10 in VASP. The learned potential PET-MAD ranked its faces and endings, and with D3 chose the arrangement, and but for magnetic metals and some other magnets set the film's thinning and inner displacements and each slab's far face, which DFT holds as they are. r²SCAN+rVV10 in our DFT code (PAW, 480 eV, dipole correction) relaxed up to 6 Å on each side of the interface, and the same atoms of each slab alone, for up to three pairs of endings. The values are those of the pair with the highest work of separation less the cost of its two cuts, which is the potential's less what the bare slabs gain in DFT. Band edges are those of the unstrained bulk crystals in HSE06, plus any spin–orbit shift from r²SCAN in VASP, lined up by the atoms' potentials in each slab's middle, and followed to the interface along any field there.", "check_against_measurements": {"summary": "The valence offsets were compared with published measurements on 103 pairs, whatever face was measured, and the conduction offsets on 40, many of them derived from measured gaps. They were 0.91 and 0.93 eV off (root mean square). Half of the valence offsets were within 0.38 eV, but 19 missed by over 1 eV, and the worst by 3.9 eV. Sorted afterwards, those with a face that is said to be made neutral by a partly filled plane, or with a warning of a field, did no better than predicting no change, and those with a gap of over 6 eV were about 1.2 eV off. The work and the dipole are unchecked. About a fifth of the library was added after this comparison: most of its magnets, ordered alloys and semimetals, every crystal of over 24 atoms, and those with Pr, Nd or a noble gas.", "properties": {"valence offset": {"bar": "missed, with a mean error in a change of 0.92 eV, against a bar of 0.35 and 1.76 for predicting no change", "least_change_taken_as_resolved": "0.95 eV"}, "conduction offset": {"bar": "missed, with a mean error in a change of 0.70 eV, against a bar of 0.35 and 1.42 for predicting no change", "least_change_taken_as_resolved": "0.95 eV"}}}, "warnings": ["Only those faces of In₄Sn₃O₁₂ that have small cells were tried, so it may have one of lower energy.", "In₄Sn₃O₁₂ is an ordered cell, which stands for a crystal whose mixed atoms are usually disordered.", "Nothing tests how far the two crystals would react in time, or whether this interface could be grown. Other faces, endings or oxygen contents can give very different values."], "caution": "Some of these results are doubtful; see the notes after them.", "substrate": {"formula": "BaBr2", "space_group": "Pnma", "lattice_lengths_A": [8.241, 4.939, 9.924], "face": "(001)", "cells_in_the_ending": 1, "outer_planes_before_relaxing": "Br, Ba at 0.5 Å, Br at 1.0 Å, Br at 2.4 Å", "on_the_relaxed_bare_face": "each element's outermost atom lies at a depth of 0.0 Å for Br and 0.8 Å for Ba", "hse06_gap_eV": 5.19, "r2scan_rvv10_gap_without_spin_orbit_coupling_eV": 4.68, "spin_orbit_coupling_included": true, "bare_ionisation_energy_eV": 6.63, "bare_electron_affinity_eV": 1.44}, "film": {"formula": "In4Sn3O12", "space_group": "P-1", "lattice_lengths_A": [6.178, 6.266, 12.492], "face": "(001)", "cells_in_the_ending": 1, "outer_planes_before_relaxing": "SnO₂, InO at 0.6 Å, O at 1.4 Å, InO at 1.9 Å", "on_the_relaxed_bare_face": "each element's outermost atom lies at a depth of 0.0 Å for O, 0.6 Å for Sn and 1.1 Å for In", "note": "The lattice lengths are the unstrained crystal's, and the bare levels the strained film's.", "hse06_gap_eV": 2.78, "r2scan_rvv10_gap_without_spin_orbit_coupling_eV": 1.78, "spin_orbit_coupling_included": true, "bare_ionisation_energy_eV": 8.1, "bare_electron_affinity_eV": 5.32}, "fit": "2 cells of In₄Sn₃O₁₂(001) on 2 of BaBr₂(001), with [110] along [100], in 81.4 Å² and 200 atoms; the film is strained by +4.4% and +2.0% in the plane and −3.3% along its normal", "values": {"valence_offset_eV": -0.57, "conduction_offset_eV": -2.98, "work_of_separation_J_per_m2": 0.82, "shortest_distance_across_A": 2.59, "interface_dipole_eV": 0.9, "alignment": "staggered (type II), with the lower conduction edge in In₄Sn₃O₁₂ and the higher valence edge in BaBr₂"}, "standard_errors": {}, "definitions": {"valence_offset_eV": "The film's valence edge less the substrate's.", "conduction_offset_eV": "The film's conduction edge less the substrate's.", "work_of_separation_J_per_m2": "The energy to part the interface into two relaxed slabs, with the film still strained.", "shortest_distance_across_A": "The shortest distance between an atom of the substrate and one of the film.", "interface_dipole_eV": "How far joining raises the film's levels against the substrate's, from where a common vacuum level puts them."}, "search": ["the learned potential PET-MAD, with D3's dispersion, relaxed 48 placings of 3 pairs of endings, and has a work of separation of 0.83 J/m² for this one", "BaBr₂ ends, before relaxing and in one cell of its face, in Br, Ba at 0.5 Å, Br at 1.0 Å, Br at 2.4 Å", "In₄Sn₃O₁₂ ends, before relaxing and in one cell of its face, in SnO₂, InO at 0.6 Å, O at 1.4 Å, InO at 1.9 Å"], "other_endings": ["in the same DFT with In₄Sn₃O₁₂ ending in InO₂, SnO at 0.7 Å, O at 1.5 Å, InO at 1.9 Å, which ranks 0.10 J/m² behind: valence offset −1.41 eV, conduction offset −3.83 eV, dipole +0.31 eV and work of separation 0.84 J/m², with a bare ionisation energy of 8.36 eV for In₄Sn₃O₁₂ and O–Ba nearest across (its joined cell's furthest atom, of Br, moved 0.83 Å)", "in the same DFT with In₄Sn₃O₁₂ ending in InO, O at 0.5 Å, SnO at 1.3 Å, InO₂ at 1.9 Å (the cut goes through a plane of InO₂, and leaves it partly filled, with InO), which ranks 0.24 J/m² behind: valence offset −0.68 eV, conduction offset −3.10 eV, dipole +1.23 eV and work of separation 0.79 J/m², with a bare ionisation energy of 8.55 eV for In₄Sn₃O₁₂ and O–Ba nearest across (its joined cell's furthest atom, of Br, moved 0.81 Å)"], "bonding": "shortest distance across 2.59 Å (O–Ba, the film's atom first); contacts within 1.17 times their covalent radii and 0.7 Å of both atoms' shortest: O–Ba 4.9 per nm² at 2.59–2.84 Å, In–Br 2.5 per nm² at 2.67–2.73 Å, Sn–Br 1.2 per nm² at 2.77 Å", "structure": {"cell_A": [[0.0, 8.241, 0.0], [-9.878, 0.0, 0.0], [0.0, 0.0, 56.0]], "symbols": "Br Ba Br Br Ba Br Br Ba Br Br Ba Br Br Ba Br Br Ba Br Br Ba Br Br Ba Br Br Ba Br Br Ba Br Br Ba Br Br Ba Br Br Ba Br Br Ba Br Br Ba Br Br Ba Br O O Sn O In O In O O Sn O O In O O Sn In O O O O In Sn O O In O O Sn O O In O In O Sn O O O O Sn O In O In O O Sn O O In O O Sn In O O O O In Sn O O In O O Sn O O In O In O Sn O O O O Sn O In O In O O Sn O O In O O Sn In O O O O In Sn O O In O O Sn O O In O In O Sn O O O O Sn O In O In O O Sn O O In O O Sn In O O O O In Sn O O In O O Sn O O In O In O Sn O O", "substrate_atoms": 48, "positions_from_the_learned_potential_A": [[-1.24, 8.11, 6.54], [-3.71, 6.22, 7.3], [-3.71, 2.95, 7.31], [-1.24, 5.21, 9.0], [-1.25, 2.0, 9.28], [-3.71, 8.0, 9.97], [-3.7, 3.89, 11.52], [-1.23, 6.17, 12.04], [-1.23, 1.19, 12.52], [-3.7, 7.06, 13.91], [-3.7, 2.07, 14.39], [-1.23, 4.35, 14.91], [-1.23, 0.23, 16.48], [-3.7, 6.19, 17.0], [-3.7, 2.94, 17.48], [-1.23, 5.31, 18.87], [-1.23, 2.05, 19.35], [-3.7, 8.01, 19.87], [-3.74, 3.82, 21.27], [-1.31, 6.25, 21.98], [-1.06, 1.22, 22.38], [-3.75, 6.77, 23.85], [-3.21, 1.41, 25.0], [-1.46, 4.19, 24.51], [-6.18, 8.11, 6.54], [-8.65, 6.22, 7.3], [-8.65, 2.95, 7.31], [-6.18, 5.21, 9.0], [-6.19, 2.0, 9.28], [-8.65, 8.0, 9.97], [-8.64, 3.89, 11.52], [-6.17, 6.17, 12.04], [-6.17, 1.19, 12.52], [-8.64, 7.06, 13.91], [-8.64, 2.07, 14.39], [-6.17, 4.35, 14.91], [-6.17, 0.23, 16.48], [-8.64, 6.19, 17.0], [-8.64, 2.94, 17.48], [-6.17, 5.31, 18.87], [-6.17, 2.05, 19.35], [-8.64, 8.01, 19.87], [-8.52, 4.27, 21.78], [-5.99, 6.28, 21.85], [-6.3, 1.11, 22.63], [-0.36, 7.86, 25.28], [-8.57, 2.47, 24.7], [-5.52, 3.7, 25.34], [-0.74, 2.64, 49.19], [-9.23, 8.15, 49.46], [-2.56, 3.42, 48.88], [-1.37, 5.2, 48.75], [-9.4, 4.19, 48.38], [-7.83, 5.54, 48.16], [-0.29, 0.94, 47.89], [-8.65, 2.52, 47.28], [-2.91, 3.96, 46.94], [-6.82, 1.65, 46.85], [-5.8, 3.39, 46.66], [-0.05, 4.77, 46.3], [-8.14, 6.16, 46.04], [-1.0, 1.85, 45.91], [-7.56, 1.97, 44.98], [-9.4, 3.07, 45.09], [-5.9, 4.05, 44.6], [-8.02, 4.58, 44.43], [-3.89, 3.11, 44.4], [-9.69, 1.54, 43.54], [-0.61, 4.18, 43.52], [-2.71, 4.7, 43.38], [-9.12, 5.69, 42.84], [-5.97, 2.78, 42.88], [-2.67, 2.77, 42.12], [-0.38, 2.56, 41.84], [-8.59, 4.09, 41.57], [-7.88, 1.37, 41.37], [-6.79, 3.1, 41.03], [-0.87, 0.78, 40.62], [-9.87, 6.34, 40.59], [-3.26, 3.68, 40.25], [-1.0, 3.39, 39.97], [-9.35, 4.72, 39.28], [-7.58, 3.38, 39.15], [-0.97, 1.63, 38.73], [-8.85, 0.75, 38.63], [-7.93, 6.26, 38.59], [-0.76, 5.77, 37.67], [-9.71, 3.04, 37.64], [-7.71, 2.16, 37.54], [-6.05, 4.52, 37.11], [-9.21, 7.32, 36.98], [-2.74, 4.52, 36.29], [-0.48, 4.23, 36.01], [-8.7, 5.69, 35.68], [-7.81, 3.01, 35.64], [-6.84, 4.81, 35.23], [-0.81, 2.42, 34.89], [-5.03, 3.81, 34.7], [-8.3, 1.23, 34.42], [-1.08, 5.14, 34.15], [-7.65, 5.13, 33.38], [-9.44, 6.33, 33.42], [-1.03, 3.21, 32.89], [-3.13, 3.72, 32.75], [-8.88, 2.25, 32.71], [-9.73, 4.8, 31.87], [-5.61, 3.3, 31.84], [-7.72, 3.85, 31.69], [-9.17, 0.7, 31.18], [-1.11, 1.82, 31.24], [-7.7, 1.92, 30.37], [-0.52, 5.82, 30.2], [-3.67, 3.17, 29.93], [-7.89, 4.56, 29.64], [-1.89, 2.14, 29.36], [-0.82, 3.89, 29.22], [-0.07, 1.24, 28.88], [-8.45, 2.85, 28.5], [-5.83, 2.36, 28.27], [-9.21, 7.85, 27.75], [-2.44, 2.7, 27.4], [-1.2, 4.53, 27.28], [-9.3, 3.77, 26.81], [-7.9, 1.26, 26.99], [-5.68, 6.76, 49.19], [-4.29, 4.03, 49.46], [-7.5, 7.54, 48.88], [-6.31, 1.08, 48.75], [-4.46, 0.06, 48.38], [-2.89, 1.41, 48.16], [-5.23, 5.06, 47.89], [-3.71, 6.64, 47.28], [-7.84, 8.08, 46.94], [-1.88, 5.77, 46.85], [-0.86, 7.51, 46.66], [-4.99, 0.65, 46.3], [-3.2, 2.04, 46.04], [-5.94, 5.97, 45.91], [-2.62, 6.09, 44.98], [-4.46, 7.19, 45.09], [-0.96, 8.17, 44.6], [-3.08, 0.46, 44.43], [-8.83, 7.23, 44.4], [-4.75, 5.66, 43.54], [-5.55, 0.06, 43.52], [-7.65, 0.58, 43.38], [-4.18, 1.57, 42.84], [-1.03, 6.9, 42.88], [-7.61, 6.89, 42.12], [-5.32, 6.68, 41.84], [-3.65, 8.21, 41.57], [-2.94, 5.49, 41.37], [-1.85, 7.22, 41.03], [-5.81, 4.9, 40.62], [-4.93, 2.22, 40.59], [-8.2, 7.8, 40.25], [-5.94, 7.51, 39.97], [-4.41, 0.59, 39.28], [-2.64, 7.5, 39.15], [-5.91, 5.75, 38.73], [-3.91, 4.87, 38.63], [-2.99, 2.14, 38.59], [-5.7, 1.65, 37.67], [-4.77, 7.16, 37.64], [-2.77, 6.28, 37.54], [-1.11, 0.4, 37.11], [-4.27, 3.2, 36.98], [-7.68, 0.4, 36.29], [-5.42, 0.11, 36.01], [-3.76, 1.57, 35.68], [-2.87, 7.13, 35.64], [-1.9, 0.69, 35.23], [-5.75, 6.54, 34.89], [-0.1, 7.94, 34.7], [-3.36, 5.35, 34.42], [-6.02, 1.02, 34.15], [-2.71, 1.01, 33.38], [-4.5, 2.21, 33.42], [-5.97, 7.33, 32.89], [-8.07, 7.85, 32.75], [-3.94, 6.37, 32.71], [-4.76, 0.68, 31.89], [-0.66, 7.41, 31.83], [-2.76, 7.97, 31.68], [-4.22, 4.84, 31.17], [-6.08, 5.93, 31.3], [-2.74, 6.05, 30.37], [-5.45, 1.75, 30.27], [-8.63, 7.31, 29.94], [-2.88, 0.4, 29.6], [-6.84, 6.29, 29.45], [-5.67, 8.03, 29.35], [-5.04, 5.39, 29.01], [-3.55, 6.98, 28.47], [-0.73, 6.36, 28.15], [-4.33, 3.79, 27.82], [-7.28, 6.93, 27.53], [-6.14, 0.45, 27.47], [-4.36, 8.22, 26.83], [-3.02, 5.36, 27.21]], "relaxed_positions_A": [[-1.24, 8.11, 6.54], [-3.71, 6.22, 7.3], [-3.71, 2.95, 7.31], [-1.24, 5.21, 9.0], [-1.25, 2.0, 9.28], [-3.71, 8.0, 9.97], [-3.7, 3.89, 11.52], [-1.23, 6.17, 12.04], [-1.23, 1.19, 12.52], [-3.7, 7.06, 13.91], [-3.7, 2.07, 14.39], [-1.23, 4.35, 14.91], [-1.23, 0.23, 16.48], [-3.7, 6.19, 17.0], [-3.7, 2.94, 17.48], [-1.23, 5.31, 18.87], [-1.23, 2.05, 19.35], [-3.7, 8.01, 19.87], [-3.74, 3.83, 21.29], [-1.34, 6.26, 21.94], [-1.07, 1.23, 22.39], [-3.76, 6.77, 23.86], [-3.22, 1.41, 24.97], [-1.46, 4.21, 24.52], [-6.18, 8.11, 6.54], [-8.65, 6.22, 7.3], [-8.65, 2.95, 7.31], [-6.18, 5.21, 9.0], [-6.19, 2.0, 9.28], [-8.65, 8.0, 9.97], [-8.64, 3.89, 11.52], [-6.17, 6.17, 12.04], [-6.17, 1.19, 12.52], [-8.64, 7.06, 13.91], [-8.64, 2.07, 14.39], [-6.17, 4.35, 14.91], [-6.17, 0.23, 16.48], [-8.64, 6.19, 17.0], [-8.64, 2.94, 17.48], [-6.17, 5.31, 18.87], [-6.17, 2.05, 19.35], [-8.64, 8.01, 19.87], [-8.54, 4.26, 21.76], [-6.0, 6.27, 21.84], [-6.3, 1.11, 22.67], [-0.32, 7.84, 25.26], [-8.58, 2.48, 24.67], [-5.54, 3.74, 25.34], [-0.74, 2.65, 49.17], [-9.24, 8.16, 49.44], [-2.57, 3.42, 48.86], [-1.38, 5.21, 48.73], [-9.4, 4.19, 48.36], [-7.84, 5.54, 48.14], [-0.3, 0.94, 47.87], [-8.66, 2.53, 47.26], [-2.91, 3.96, 46.92], [-6.83, 1.66, 46.82], [-5.8, 3.39, 46.64], [-0.06, 4.78, 46.27], [-8.14, 6.16, 46.02], [-1.0, 1.86, 45.88], [-7.56, 1.98, 44.96], [-9.4, 3.07, 45.07], [-5.9, 4.06, 44.58], [-8.03, 4.59, 44.41], [-3.89, 3.11, 44.38], [-9.69, 1.55, 43.52], [-0.62, 4.19, 43.5], [-2.72, 4.71, 43.35], [-9.13, 5.7, 42.82], [-5.98, 2.78, 42.86], [-2.67, 2.78, 42.1], [-0.39, 2.56, 41.82], [-8.59, 4.09, 41.55], [-7.88, 1.38, 41.35], [-6.79, 3.1, 41.01], [-0.87, 0.78, 40.6], [-9.87, 6.34, 40.56], [-3.27, 3.68, 40.23], [-1.0, 3.39, 39.95], [-9.35, 4.72, 39.26], [-7.59, 3.39, 39.13], [-0.97, 1.63, 38.71], [-8.86, 0.76, 38.61], [-7.93, 6.27, 38.57], [-0.76, 5.77, 37.65], [-9.72, 3.04, 37.62], [-7.72, 2.17, 37.51], [-6.05, 4.53, 37.09], [-9.22, 7.32, 36.96], [-2.75, 4.53, 36.27], [-0.48, 4.24, 35.99], [-8.7, 5.7, 35.66], [-7.82, 3.02, 35.62], [-6.84, 4.82, 35.21], [-0.82, 2.43, 34.87], [-5.04, 3.82, 34.67], [-8.3, 1.23, 34.4], [-1.08, 5.14, 34.12], [-7.66, 5.14, 33.36], [-9.44, 6.34, 33.4], [-1.03, 3.21, 32.87], [-3.14, 3.73, 32.73], [-8.88, 2.25, 32.69], [-9.73, 4.8, 31.85], [-5.61, 3.31, 31.83], [-7.73, 3.86, 31.67], [-9.18, 0.71, 31.15], [-1.12, 1.82, 31.23], [-7.7, 1.91, 30.36], [-0.52, 5.82, 30.18], [-3.67, 3.17, 29.91], [-7.89, 4.56, 29.62], [-1.89, 2.14, 29.34], [-0.83, 3.89, 29.21], [-0.07, 1.23, 28.89], [-8.43, 2.84, 28.48], [-5.82, 2.35, 28.26], [-9.21, 7.84, 27.74], [-2.44, 2.69, 27.39], [-1.2, 4.52, 27.27], [-9.3, 3.75, 26.81], [-7.9, 1.25, 26.98], [-5.68, 6.77, 49.17], [-4.3, 4.04, 49.44], [-7.5, 7.54, 48.86], [-6.32, 1.09, 48.73], [-4.46, 0.07, 48.36], [-2.9, 1.42, 48.14], [-5.24, 5.06, 47.87], [-3.72, 6.65, 47.26], [-7.85, 8.08, 46.92], [-1.89, 5.78, 46.82], [-0.86, 7.51, 46.64], [-4.99, 0.66, 46.27], [-3.2, 2.04, 46.02], [-5.94, 5.98, 45.88], [-2.62, 6.1, 44.96], [-4.46, 7.19, 45.07], [-0.96, 8.18, 44.58], [-3.09, 0.47, 44.41], [-8.83, 7.23, 44.38], [-4.75, 5.67, 43.52], [-5.56, 0.07, 43.5], [-7.66, 0.59, 43.35], [-4.19, 1.58, 42.82], [-1.04, 6.9, 42.86], [-7.61, 6.9, 42.1], [-5.33, 6.68, 41.82], [-3.65, 8.22, 41.55], [-2.94, 5.5, 41.35], [-1.85, 7.22, 41.01], [-5.81, 4.9, 40.6], [-4.93, 2.22, 40.56], [-8.21, 7.8, 40.23], [-5.94, 7.52, 39.95], [-4.41, 0.6, 39.26], [-2.65, 7.51, 39.13], [-5.91, 5.75, 38.71], [-3.92, 4.88, 38.61], [-2.99, 2.15, 38.57], [-5.7, 1.65, 37.65], [-4.78, 7.16, 37.62], [-2.78, 6.29, 37.51], [-1.11, 0.41, 37.09], [-4.28, 3.2, 36.96], [-7.69, 0.41, 36.27], [-5.42, 0.12, 35.99], [-3.76, 1.58, 35.66], [-2.88, 7.14, 35.62], [-1.9, 0.69, 35.21], [-5.76, 6.55, 34.87], [-0.1, 7.94, 34.67], [-3.36, 5.35, 34.4], [-6.02, 1.02, 34.12], [-2.72, 1.01, 33.36], [-4.51, 2.22, 33.4], [-5.97, 7.33, 32.87], [-8.08, 7.85, 32.73], [-3.94, 6.37, 32.69], [-4.76, 0.69, 31.87], [-0.67, 7.41, 31.82], [-2.76, 7.97, 31.66], [-4.23, 4.84, 31.14], [-6.08, 5.93, 31.29], [-2.74, 6.05, 30.36], [-5.45, 1.75, 30.25], [-8.62, 7.3, 29.93], [-2.89, 0.4, 29.58], [-6.84, 6.28, 29.43], [-5.69, 8.04, 29.33], [-5.04, 5.38, 29.01], [-3.54, 6.98, 28.45], [-0.73, 6.36, 28.14], [-4.34, 3.78, 27.8], [-7.27, 6.92, 27.52], [-6.14, 0.44, 27.46], [-4.36, 8.22, 26.82], [-3.02, 5.35, 27.21]], "largest_force_eV_per_A": 0.068}, "notes_on_the_results": {"warnings": ["The joined cell has rearranged, moving an atom of Br in BaBr₂ by 2.3 Å, and another search could end elsewhere."]}, "run_times": ["structure search with the learned potential PET-MAD and D3 (200 atoms): 990 s on 16 vCPUs (AMD EPYC).", "r²SCAN+rVV10 potentials and edges of a bulk crystal in our DFT code, 2 runs (12 to 38 atoms): 6 to 14 s each on 16 vCPUs (AMD EPYC).", "HSE06 band edges of a bulk crystal in our DFT code (12 atoms): 11 s on 16 vCPUs (Intel Xeon).", "HSE06 band edges of a bulk crystal in our DFT code (38 atoms): 17 s on 60 vCPUs (AMD EPYC).", "r²SCAN+rVV10 relaxation of a slab in our DFT code, 7 runs (48 to 200 atoms): 19 to 731 s each on 16 vCPUs (AMD EPYC, Intel Xeon).", "r²SCAN+rVV10 single point of a slab in our DFT code, 7 runs (48 to 200 atoms): 22 to 342 s each on 16 vCPUs (AMD EPYC, Intel Xeon)."]}